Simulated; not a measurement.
{"formula": "Rb4PdSbCl12", "space_group": "P4/mmm", "property": "plasma frequency and Fermi velocity", "method": {"name": "r²SCAN+rVV10", "program": "The DFT code and BoltzTraP2 26.3.1", "known_error": "In our tests on 28 metals, its plasma frequencies missed the measured ones by 13% in the median and were mostly too high, most of all in the magnets Fe and FeSn, at 1.7 and 2.6 times the measured."}, "notes": ["BoltzTraP2 interpolated the bands from 126 irreducible k-points. The sums over the Fermi surface are at 300 K, without spin–orbit coupling. The plasma frequency is Drude's, unscreened. All electrons are taken to have one mean free path λ, which isn't calculated. Correlations that make electrons heavier are left out.", "These are the figures of the magnetic order that is given, and can change much with that order.", "The remaining notes are on the crystal's structure and ground state.", "Without a U, r²SCAN+rVV10 can turn an insulating oxide or halide with moments into a metal.", "r²SCAN+rVV10 can give a metal moments that are too large, or that the real one lacks, and can choose the wrong order."], "values": {"plasma_frequency_eV": 0.74, "rms_fermi_velocity_1e5_m_per_s": 1.54, "resistivity_times_mean_free_path_1e-16_ohm_m2": 148, "lowest_plasma_frequency_eV": 0.55, "highest_plasma_frequency_eV": 0.82, "resistivity_times_mean_free_path_along_best_axis_1e-16_ohm_m2": 125, "resistivity_times_mean_free_path_along_worst_axis_1e-16_ohm_m2": 237, "spin_polarisation_of_current_percent": 0}, "structure": {"cell": {"a": 7.001, "c": 9.948}, "sites": [["Rb", "4i", 0, 0.5, 0.2405], ["Pd", "1a", 0, 0, 0], ["Sb", "1d", 0.5, 0.5, 0.5], ["Cl", "2g", 0, 0, 0.234], ["Cl", "2h", 0.5, 0.5, 0.2488], ["Cl", "4j", 0.2372, 0.2372, 0], ["Cl", "4k", 0.2488, 0.2488, 0.5]], "relaxed_in": "r²SCAN+rVV10", "starting_structure": "a guess, made by putting other elements into another crystal's structure, and relaxing or resizing it with learned potentials"}, "ground_state": {"method": "r²SCAN+rVV10", "program": "dft", "energy_above_hull_meV_per_atom": 0, "magnetic_order": "ferromagnetic"}, "notes_on_the_results": {"notes": ["The plasma frequency is 0.82 eV in the ab plane and 0.55 along c, with a root mean square of 0.74.", "The resistivity times λ is 125 × 10⁻¹⁶ Ω m² in the ab plane and 237 along c, with a harmonic mean of 148.", "The mean plasma frequency is 0.52 eV for the majority spin and 0.52 eV for the minority spin, which add in squares. In these sums the two spins have 0.15 and 0.09 states per eV and atom, with root-mean-square velocities of 1.36 and 1.82 × 10⁵ m/s. With one relaxation time, the current's spin polarisation is 0%.", "The remaining notes are on the crystal's structure and ground state.", "The ground state's Fermi level lies about 0.5 eV above a gap of about 1.2 eV, with 1 electron between them for every 18 atoms."]}, "run_times": {"this_property": ["r²SCAN+rVV10 single point with band energies, 5 runs (18 atoms, 490 k-points, spin-polarised): from 22 s (bands at 24 k-points) to 1.7 min (bands at 60 k-points) on 16 vCPUs, summing to 5.2 min.", "BoltzTraP2, band interpolation and Boltzmann transport, 3 runs (18 atoms, 6 bands): from 2 s (24 irreducible k-points) to 2 s (126 irreducible k-points) on 4 vCPUs, summing to 6 s.", "Together these used 83 vCPU-minutes."]}}